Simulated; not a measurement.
{"material": "Fm-3m AgBr(100) on Pnnm RuP₂(101)", "family": "junctions of semiconductors and insulators", "design": {"substrate": "RuP2", "film": "AgBr", "fit": 1}, "method": "One abrupt interface between two stoichiometric slabs in vacuum, at 0 K, with the film strained to the substrate. Indices are on the axes of each space group's standard setting. Each crystal was relaxed beforehand in r²SCAN+rVV10 in VASP. The learned potential PET-MAD ranked its faces and endings, and with D3 chose the arrangement, and but for magnetic metals and some other magnets set the film's thinning and inner displacements and each slab's far face, which DFT holds as they are. r²SCAN+rVV10 in our DFT code (PAW, 480 eV, dipole correction) relaxed up to 6 Å on each side of the interface, and the same atoms of each slab alone, for up to three pairs of endings. The values are those of the pair with the highest work of separation less the cost of its two cuts, which is the potential's less what the bare slabs gain in DFT. Band edges are those of the unstrained bulk crystals in HSE06, plus any spin–orbit shift from r²SCAN in VASP, lined up by the atoms' potentials in each slab's middle, and followed to the interface along any field there.", "check_against_measurements": {"summary": "The valence offsets were compared with published measurements on 103 pairs, whatever face was measured, and the conduction offsets on 40, many of them derived from measured gaps. They were 0.91 and 0.93 eV off (root mean square). Half of the valence offsets were within 0.38 eV, but 19 missed by over 1 eV, and the worst by 3.9 eV. Sorted afterwards, those with a face that is said to be made neutral by a partly filled plane, or with a warning of a field, did no better than predicting no change, and those with a gap of over 6 eV were about 1.2 eV off. The work and the dipole are unchecked. About a fifth of the library was added after this comparison: most of its magnets, ordered alloys and semimetals, every crystal of over 24 atoms, and those with Pr, Nd or a noble gas.", "properties": {"valence offset": {"bar": "missed, with a mean error in a change of 0.92 eV, against a bar of 0.35 and 1.76 for predicting no change", "least_change_taken_as_resolved": "0.95 eV"}, "conduction offset": {"bar": "missed, with a mean error in a change of 0.70 eV, against a bar of 0.35 and 1.42 for predicting no change", "least_change_taken_as_resolved": "0.95 eV"}}}, "known_limit": "Our DFT code often warns that a k-mesh, which is shifted off Γ, lacks the crystal's symmetry. For 107 bulk crystals with that warning, the HSE06 gaps were within 0.1 eV of VASP's. Its effect on the slabs is untested.", "warnings": ["Nothing tests how far the two crystals would react in time, or whether this interface could be grown. Other faces, endings or oxygen contents can give very different values."], "caution": "Some of these results are doubtful; see the notes after them.", "substrate": {"formula": "RuP2", "space_group": "Pnnm", "lattice_lengths_A": [5.105, 5.891, 2.889], "face": "(101)", "cells_in_the_ending": 1, "outer_planes_before_relaxing": "P₂, Ru₂ at 0.4 Å, P₂ at 0.8 Å, P₂ at 2.5 Å", "on_the_relaxed_bare_face": "each element's outermost atom lies at a depth of 0.0 Å for P and 0.4 Å for Ru", "hse06_gap_eV": 1.05, "r2scan_rvv10_gap_without_spin_orbit_coupling_eV": 0.61, "spin_orbit_coupling_included": true, "bare_ionisation_energy_eV": 5.53, "bare_electron_affinity_eV": 4.48}, "film": {"formula": "AgBr", "space_group": "Fm-3m", "lattice_lengths_A": [5.74, 5.74, 5.74], "face": "(100)", "cells_in_the_ending": 1, "outer_planes_before_relaxing": "AgBr, AgBr at 2.9 Å", "on_the_relaxed_bare_face": "each element's outermost atom lies at a depth of 0.0 Å for Br and 0.4 Å for Ag", "note": "The lattice lengths are the unstrained crystal's, and the bare levels the strained film's.", "hse06_gap_eV": 1.94, "r2scan_rvv10_gap_without_spin_orbit_coupling_eV": 1.24, "spin_orbit_coupling_included": true, "bare_ionisation_energy_eV": 6.1, "bare_electron_affinity_eV": 4.15}, "fit": "2 cells of AgBr(100) on 1 of RuP₂(101), with [010] along [10-1], in 34.6 Å² and 86 atoms; the film is strained by +2.6% and +2.2% in the plane and −2.0% along its normal", "values": {"valence_offset_eV": -1.13, "conduction_offset_eV": -0.23, "work_of_separation_J_per_m2": 1.13, "shortest_distance_across_A": 2.45, "interface_dipole_eV": -0.56, "alignment": "staggered (type II), with the lower conduction edge in AgBr and the higher valence edge in RuP₂"}, "standard_errors": {}, "definitions": {"valence_offset_eV": "The film's valence edge less the substrate's.", "conduction_offset_eV": "The film's conduction edge less the substrate's.", "work_of_separation_J_per_m2": "The energy to part the interface into two relaxed slabs, with the film still strained.", "shortest_distance_across_A": "The shortest distance between an atom of the substrate and one of the film.", "interface_dipole_eV": "How far joining raises the film's levels against the substrate's, from where a common vacuum level puts them."}, "search": ["the learned potential PET-MAD, with D3's dispersion, relaxed 32 placings, and has a work of separation of 1.14 J/m² for this one", "RuP₂ ends, before relaxing and in one cell of its face, in P₂, Ru₂ at 0.4 Å, P₂ at 0.8 Å, P₂ at 2.5 Å", "AgBr ends, before relaxing and in one cell of its face, in AgBr, AgBr at 2.9 Å"], "other_endings": [], "bonding": "shortest distance across 2.45 Å (Ag–P, the film's atom first); contacts within 1.17 times their covalent radii and 0.7 Å of both atoms' shortest: Ag–P 5.8 per nm² at 2.45 Å, Br–Ru 5.8 per nm² at 2.93 Å", "structure": {"cell_A": [[5.865, 0.0, 0.0], [0.0, 5.891, 0.0], [0.0, 0.0, 56.0]], "symbols": "P P Ru Ru P P P P Ru Ru P P P P Ru Ru P P P P Ru Ru P P P P Ru Ru P P P P Ru Ru P P P P Ru Ru P P P P Ru Ru P P P P Ru Ru P P Ag Br Ag Br Ag Br Ag Br Ag Br Ag Br Ag Br Ag Br Ag Br Ag Br Ag Br Ag Br Ag Br Ag Br Ag Br Ag Br", "substrate_atoms": 54, "positions_from_the_learned_potential_A": [[4.82, 3.72, 6.57], [1.89, 5.12, 6.56], [5.6, 5.83, 6.97], [2.66, 3.01, 6.97], [0.47, 2.19, 7.08], [3.4, 0.76, 7.08], [3.39, 3.68, 8.97], [0.46, 5.16, 8.97], [4.11, 0.01, 9.4], [1.17, 2.94, 9.4], [4.84, 2.2, 9.77], [1.91, 0.75, 9.77], [1.95, 3.69, 11.47], [4.88, 5.15, 11.47], [2.67, 0.0, 11.88], [5.6, 2.95, 11.88], [3.39, 2.2, 12.28], [0.46, 0.74, 12.28], [0.53, 3.69, 13.98], [3.46, 5.15, 13.98], [1.25, 0.0, 14.39], [4.18, 2.95, 14.39], [1.97, 2.2, 14.8], [4.9, 0.74, 14.8], [4.97, 3.69, 16.5], [2.04, 5.15, 16.5], [5.69, 0.0, 16.9], [2.76, 2.95, 16.9], [0.55, 2.2, 17.31], [3.48, 0.74, 17.31], [3.55, 3.69, 19.01], [0.62, 5.15, 19.01], [4.27, 0.0, 19.42], [1.34, 2.95, 19.42], [4.99, 2.2, 19.83], [2.06, 0.74, 19.83], [2.13, 3.69, 21.52], [5.06, 5.15, 21.52], [2.85, 0.0, 21.93], [5.78, 2.95, 21.93], [3.57, 2.2, 22.34], [0.63, 0.74, 22.34], [0.69, 3.69, 24.03], [3.62, 5.14, 24.03], [1.42, 5.89, 24.42], [4.35, 2.95, 24.42], [2.14, 2.21, 24.86], [5.08, 0.73, 24.86], [5.12, 3.71, 26.57], [2.19, 5.13, 26.58], [5.86, 0.04, 26.86], [2.93, 2.91, 26.86], [0.71, 2.23, 27.27], [3.65, 0.72, 27.28], [0.53, 5.85, 49.2], [0.53, 2.91, 49.44], [0.54, 2.92, 46.62], [0.53, 5.86, 46.45], [0.52, 5.85, 43.69], [0.52, 2.9, 43.69], [0.52, 2.9, 40.88], [0.52, 5.85, 40.88], [0.52, 5.85, 38.07], [0.52, 2.9, 38.07], [0.52, 2.9, 35.25], [0.52, 5.85, 35.25], [0.43, 5.79, 32.44], [0.46, 2.85, 32.43], [0.58, 2.72, 29.66], [0.59, 5.63, 29.66], [3.46, 2.91, 49.2], [3.46, 5.86, 49.44], [3.47, 5.86, 46.62], [3.47, 2.91, 46.45], [3.45, 2.9, 43.69], [3.45, 5.85, 43.69], [3.45, 5.85, 40.88], [3.45, 2.9, 40.88], [3.45, 2.9, 38.07], [3.45, 5.85, 38.07], [3.45, 5.85, 35.25], [3.45, 2.9, 35.25], [3.36, 2.98, 32.43], [3.4, 0.03, 32.43], [3.51, 0.22, 29.67], [3.52, 3.2, 29.66]], "relaxed_positions_A": [[4.82, 3.72, 6.57], [1.89, 5.12, 6.56], [5.6, 5.83, 6.97], [2.66, 3.01, 6.97], [0.47, 2.19, 7.08], [3.4, 0.76, 7.08], [3.39, 3.68, 8.97], [0.46, 5.16, 8.97], [4.11, 0.01, 9.4], [1.17, 2.94, 9.4], [4.84, 2.2, 9.77], [1.91, 0.75, 9.77], [1.95, 3.69, 11.47], [4.88, 5.15, 11.47], [2.67, 0.0, 11.88], [5.6, 2.95, 11.88], [3.39, 2.2, 12.28], [0.46, 0.74, 12.28], [0.53, 3.69, 13.98], [3.46, 5.15, 13.98], [1.25, 0.0, 14.39], [4.18, 2.95, 14.39], [1.97, 2.2, 14.8], [4.9, 0.74, 14.8], [4.97, 3.69, 16.5], [2.04, 5.15, 16.5], [5.69, 0.0, 16.9], [2.76, 2.95, 16.9], [0.55, 2.2, 17.31], [3.48, 0.74, 17.31], [3.55, 3.69, 19.01], [0.62, 5.15, 19.01], [4.27, 0.0, 19.42], [1.34, 2.95, 19.42], [4.99, 2.2, 19.83], [2.06, 0.74, 19.83], [2.13, 3.69, 21.52], [5.06, 5.15, 21.52], [2.85, 0.0, 21.93], [5.78, 2.95, 21.93], [3.57, 2.2, 22.34], [0.63, 0.74, 22.34], [0.7, 3.69, 24.03], [3.63, 5.14, 24.03], [1.42, 5.89, 24.44], [4.36, 2.95, 24.44], [2.15, 2.21, 24.86], [5.08, 0.74, 24.86], [5.08, 3.71, 26.58], [2.14, 5.13, 26.58], [5.8, 0.04, 26.9], [2.86, 2.9, 26.91], [0.66, 2.22, 27.29], [3.59, 0.72, 27.29], [0.53, 5.87, 49.22], [0.52, 2.93, 49.46], [0.53, 2.93, 46.65], [0.53, 5.88, 46.48], [0.51, 5.87, 43.72], [0.51, 2.92, 43.72], [0.51, 2.92, 40.9], [0.51, 5.87, 40.9], [0.51, 5.87, 38.09], [0.51, 2.92, 38.09], [0.51, 2.92, 35.28], [0.51, 5.87, 35.28], [0.51, 5.81, 32.49], [0.53, 2.87, 32.47], [0.6, 2.81, 29.67], [0.65, 5.69, 29.74], [3.46, 2.93, 49.22], [3.46, 5.87, 49.46], [3.46, 5.88, 46.65], [3.46, 2.93, 46.48], [3.45, 2.92, 43.72], [3.45, 5.87, 43.72], [3.45, 5.87, 40.9], [3.45, 2.92, 40.9], [3.45, 2.92, 38.09], [3.45, 5.87, 38.09], [3.45, 5.87, 35.28], [3.45, 2.92, 35.28], [3.44, 2.98, 32.49], [3.46, 0.03, 32.47], [3.53, 0.12, 29.67], [3.58, 3.13, 29.74]], "largest_force_eV_per_A": 0.062}, "notes_on_the_results": {"warnings": ["Alone, the slab of RuP₂ carries a field, by which its bare levels were moved 0.13 eV.", "Alone, the slab of RuP₂ has states deep in its gap, as a face that isn't fully reconstructed does. Its bare levels, the dipole and the work may therefore be far from a real surface's, and so may the line-up where the crystals hardly bond.", "The joined cell has next to no gap in r²SCAN, so the offsets depend on how the states there are filled."]}, "run_times": ["structure search with the learned potential PET-MAD and D3 (86 atoms): 127 s on 16 vCPUs (AMD EPYC).", "r²SCAN+rVV10 potentials and edges of a bulk crystal in our DFT code, 2 runs (2 to 6 atoms): 5 to 6 s each on 16 vCPUs (AMD EPYC).", "HSE06 band edges of a bulk crystal in our DFT code, 2 runs (2 to 6 atoms): 5 s each on 16 vCPUs (AMD EPYC).", "r²SCAN+rVV10 relaxation of a slab in our DFT code, 3 runs (32 to 86 atoms): 82 to 541 s each on 16 vCPUs (AMD EPYC, Intel Xeon).", "r²SCAN+rVV10 single point of a slab in our DFT code, 3 runs (32 to 86 atoms): 22 to 180 s each on 16 vCPUs (AMD EPYC)."]}